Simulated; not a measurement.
{"series": "Paramagnetic Zn on a site of a group-IV crystal, at the charge 0, with S = 1", "what_changes": "the host or the site, and with them perhaps the atom that holds the spin", "about": "These values are gathered from the members' own records, and the series may have further members that aren't given here. A pair of members is compared in the methods that have both. The methods disagree on it if two put it in opposite orders, each by more than any stated margin, and it's otherwise too close to tell if one is within that margin. Signs are counted likewise. A percentage is null where the mean size is within the margin. Agreement between methods doesn't show that they're right.", "quantities": [{"quantity": "the isotropic hyperfine coupling of ⁶⁷Zn, in MHz", "methods_and_checks": ["These are calculated by DFT in VASP, in HSE06, a dielectric-dependent PBE0, r²SCAN and PBEsol, all at HSE06's static structure, with no spin–orbit coupling. Even in the hybrids, a small isotropic part can be off by tens of per cent or more for that reason, as each record's tests on radicals show. Each cell has one k-point. For the same spin density a coupling goes as 1/S. Against measured couplings, HSE06's median error in size was 7% for nuclei other than transition-metal guests' own, which passed our check, and 39% for those, which missed it: d³ and d⁵ ions were too small, and the d⁷ and d⁸ ions of Co, Ni and Cu too large."], "members": [{"member": "Zn_C(0) in diamond", "note": "another state is close. The a of Zn is rough here, as it leaves out the core's polarisation. VASP's term for that is 16% of it in PBEsol.", "HSE06": -45.1, "DD-PBE0": -38.1, "r²SCAN": -38.5}, {"member": "Zn_Si(0) in 3C-SiC", "note": "its own record has a further note", "HSE06": -45.7, "DD-PBE0": -36.8, "r²SCAN": -37.1, "PBEsol": -15.3}, {"member": "Zn_Si(0) in 4H-SiC", "note": "on the hexagonal site of Si", "HSE06": -44.2, "DD-PBE0": -35.0, "r²SCAN": -35.4, "PBEsol": -14.5}, {"member": "Zn_Si(0) in SiGe, ordered as zinc blende (the real alloy is random)", "note": "its spin is spread widely", "HSE06": -11.7, "DD-PBE0": -6.44, "r²SCAN": -8.24, "PBEsol": -1.92}, {"member": "Zn_Si(0) in silicon", "note": "another state is close; its one k-point may be rough. In PBEsol this coupling differs between the one k-point and a mesh by 11% of the larger.", "HSE06": -19.0, "r²SCAN": -13.1, "PBEsol": -4.49}]}, {"quantity": "the net spin in the space that is nearer to the guest than to any other atom, in electrons", "methods_and_checks": ["These are calculated by DFT in VASP, in HSE06, a dielectric-dependent PBE0, r²SCAN and PBEsol, all at HSE06's static structure, with no spin–orbit coupling. Even in the hybrids, a small isotropic part can be off by tens of per cent or more for that reason, as each record's tests on radicals show. Each cell has one k-point. For the same spin density a coupling goes as 1/S. Against measured couplings, HSE06's median error in size was 7% for nuclei other than transition-metal guests' own, which passed our check, and 39% for those, which missed it: d³ and d⁵ ions were too small, and the d⁷ and d⁸ ions of Co, Ni and Cu too large."], "members": [{"member": "Zn_C(0) in diamond", "note": "another state is close", "HSE06": 0.246, "DD-PBE0": 0.249, "r²SCAN": 0.243, "PBEsol": 0.252}, {"member": "Zn_Si(0) in 3C-SiC", "note": "its own record has a further note", "HSE06": 0.154, "DD-PBE0": 0.156, "r²SCAN": 0.153, "PBEsol": 0.151}, {"member": "Zn_Si(0) in 4H-SiC", "note": "on the hexagonal site of Si", "HSE06": 0.151, "DD-PBE0": 0.151, "r²SCAN": 0.149, "PBEsol": 0.143}, {"member": "Zn_Si(0) in SiGe, ordered as zinc blende (the real alloy is random)", "note": "its spin is spread widely", "HSE06": 0.166, "DD-PBE0": 0.132, "r²SCAN": 0.133, "PBEsol": 0.108}, {"member": "Zn_Si(0) in silicon", "note": "another state is close; its one k-point may be rough", "HSE06": 0.248, "DD-PBE0": 0.21, "r²SCAN": 0.207, "PBEsol": 0.173}], "agreement": {"margin": 0.02, "all methods": {"on_each_member's_sign": {"agree": 5, "disagree": 0}, "on_each_pair's_order": {"agree": 6, "disagree": 0, "too_close_to_tell": 4}}, "DD-PBE0 against HSE06": {"on_each_member's_sign": {"agree": 5, "disagree": 0}, "on_each_pair's_order": {"agree": 6, "disagree": 0, "too_close_to_tell": 4}, "mean_difference": -0.0134, "mean_absolute_difference_as_percent_of_the_mean_size": 8.0, "mean_absolute_difference_in_changes_between_members_as_percent_of_their_mean_size": 41.3}, "r²SCAN against HSE06": {"on_each_member's_sign": {"agree": 5, "disagree": 0}, "on_each_pair's_order": {"agree": 6, "disagree": 0, "too_close_to_tell": 4}, "mean_difference": -0.016, "mean_absolute_difference_as_percent_of_the_mean_size": 8.3, "mean_absolute_difference_in_changes_between_members_as_percent_of_their_mean_size": 38.8}, "PBEsol against HSE06": {"on_each_member's_sign": {"agree": 5, "disagree": 0}, "on_each_pair's_order": {"agree": 6, "disagree": 0, "too_close_to_tell": 4}, "mean_difference": -0.0276, "mean_absolute_difference_as_percent_of_the_mean_size": 15.5, "mean_absolute_difference_in_changes_between_members_as_percent_of_their_mean_size": 75.9}}}]}